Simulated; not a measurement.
{"material": "Im-3m Ta(110) on P-43m Cu₃NbSe₄(110)", "family": "metals on semiconductors and insulators", "design": {"substrate": "Cu3NbSe4", "film": "Ta", "fit": 1}, "method": "One abrupt interface between two stoichiometric slabs in vacuum, at 0 K, with the film strained to the substrate. Indices are on the axes of each space group's standard setting. Each crystal was relaxed beforehand in r²SCAN+rVV10 in VASP. The learned potential PET-MAD ranked its faces and endings, and with D3 chose the arrangement, and but for magnetic metals and some other magnets set the film's thinning and inner displacements and each slab's far face, which DFT holds as they are. r²SCAN+rVV10 in our DFT code (PAW, 480 eV, dipole correction) relaxed up to 6 Å on each side of the interface, and the same atoms of each slab alone, for up to three pairs of endings. The values are those of the pair with the highest work of separation less the cost of its two cuts, which is the potential's less what the bare slabs gain in DFT. Band edges are those of the unstrained bulk crystals in HSE06, plus any spin–orbit shift from r²SCAN in VASP, lined up by the atoms' potentials in each slab's middle, and followed to the interface along any field there.", "check_against_measurements": {"summary": "The barriers were compared with published measurements on 249 pairs, whatever face was measured and with a pair's two barriers related by its measured gap, and were 0.45 eV off for electrons and 0.53 for holes (root mean square), with the largest misses on wide gaps. Their differences between two substrates under one metal beat predicting none, though for electrons only narrowly without the gaps of over 5 eV, but those between two metals on one substrate didn't: they were 0.44 eV off against 0.38, though 70% of those measured at 0.2 eV or more had the right sign. The works were compared with those of 62 pairs, mostly from liquid drops on ceramics or glass and then raised by 28% (the median by which the solid metals' calculated surface energies exceed their liquids' measured surface tensions), and were 0.76 J/m² too high on average, most of all on nitrides, SiC and diamond, and their differences were worse than predicting none (1.04 against 0.54 J/m²). The dipole is unchecked. Where two metals' barriers were calculated to differ by 0.65 eV or more, the measured difference was typically a third of that, so a ranking of metals is the calculation's, and may not hold in real contacts. The 25 electron barriers that were calculated at 0.6 eV or less, with 1.5 eV or more for holes, were 0.5 eV too low on average. About a fifth of the library was added after this comparison: most of its magnets, ordered alloys and semimetals, every crystal of over 24 atoms, and those with Pr, Nd or a noble gas. Eleven electron barriers with those metals, seven of them Cr's, were then 0.77 eV off, or 0.43 without Cr on BN, which was 2.2 eV too low. Three more were stopped unfinished.", "properties": {"electron barrier": {"bar": "missed, with an error in a change of substrate of 0.63 eV, against a bar of 0.40 and 1.31 for predicting no change", "least_change_taken_as_resolved": "0.65 eV"}, "hole barrier": {"bar": "missed, with an error in a change of substrate of 0.80 eV, against a bar of 0.40 and 1.71 for predicting no change", "least_change_taken_as_resolved": "0.8 eV"}}, "failed": {"a barrier's change between two metals on one substrate": "an error of 0.44 eV, against a bar of 0.40 and 0.38 for predicting no change", "work of separation": "an error in a change of 1.04 J/m², against a bar of 0.45 and 0.54 for predicting no change"}}, "known_limit": "Against measurements of liquid metals on crystals with a gap, this method's works of separation did worse than predicting no change. They are those of ideal, clean faces, and can be many times the measured ones, above all on diamond, SiC and nitrides.", "warnings": ["Nothing tests how far the two crystals would react in time, or whether this interface could be grown. Other faces, endings or oxygen contents can give very different values."], "caution": "Some of these results are doubtful; see the notes after them.", "substrate": {"formula": "Cu3NbSe4", "space_group": "P-43m", "lattice_lengths_A": [5.622, 5.622, 5.622], "face": "(110)", "cells_in_the_ending": 1, "outer_planes_before_relaxing": "CuSe, CuNbSe₂ at 2.0 Å (the cut goes through a plane of Cu₂Se₂, and leaves it partly filled, with CuSe)", "on_the_relaxed_bare_face": "each element's outermost atom lies at a depth of 0.0 Å for Se, 1.8 Å for Nb and 1.9 Å for Cu", "hse06_gap_eV": 2.15, "r2scan_rvv10_gap_without_spin_orbit_coupling_eV": 1.51, "spin_orbit_coupling_included": true, "bare_ionisation_energy_eV": 6.52, "bare_electron_affinity_eV": 4.37}, "film": {"formula": "Ta", "space_group": "Im-3m", "lattice_lengths_A": [3.294, 3.294, 3.294], "face": "(110)", "cells_in_the_ending": 1, "outer_planes_before_relaxing": "Ta, Ta at 2.3 Å", "note": "The lattice lengths are the unstrained crystal's, and the bare levels the strained film's.", "bare_work_function_eV": 5.01}, "fit": "6 cells of Ta(110) on 1 of Cu₃NbSe₄(110), with [1-1-1] along [001], in 44.7 Å² and 78 atoms; the film is strained by −1.5% and −1.5% in the plane and +1.7% along its normal", "values": {"electron_barrier_eV": 0.69, "hole_barrier_eV": 1.46, "work_of_separation_J_per_m2": 2.57, "shortest_distance_across_A": 2.58, "interface_dipole_eV": -0.04}, "standard_errors": {}, "definitions": {"electron_barrier_eV": "The substrate's conduction edge less the Fermi level.", "hole_barrier_eV": "The Fermi level less the substrate's valence edge.", "work_of_separation_J_per_m2": "The energy to part the interface into two relaxed slabs, with the film still strained.", "shortest_distance_across_A": "The shortest distance between an atom of the substrate and one of the film.", "interface_dipole_eV": "How far joining raises the film's levels against the substrate's, from where a common vacuum level puts them."}, "search": ["the learned potential PET-MAD, with D3's dispersion, relaxed 32 placings, and has a work of separation of 2.76 J/m² for this one", "Cu₃NbSe₄ ends, before relaxing and in one cell of its face, in CuSe, CuNbSe₂ at 2.0 Å (the cut goes through a plane of Cu₂Se₂, and leaves it partly filled, with CuSe)"], "other_endings": [], "bonding": "shortest distance across 2.58 Å (Ta–Se, the film's atom first); contacts within 1.17 times their covalent radii and 0.7 Å of both atoms' shortest: Ta–Se 22.4 per nm² at 2.58–3.07 Å, Ta–Cu 6.7 per nm² at 2.66–2.94 Å, Ta–Nb 6.7 per nm² at 2.78–3.26 Å", "structure": {"cell_A": [[5.622, 0.0, 0.0], [0.0, 7.951, 0.0], [0.0, 0.0, 48.0]], "symbols": "Se Cu Cu Nb Se Se Se Cu Cu Se Cu Nb Se Se Se Cu Cu Se Cu Nb Se Se Se Cu Cu Se Cu Nb Se Se Se Cu Cu Se Cu Nb Se Se Se Cu Cu Se Cu Nb Se Se Cu Se Ta Ta Ta Ta Ta Ta Ta Ta Ta Ta Ta Ta Ta Ta Ta Ta Ta Ta Ta Ta Ta Ta Ta Ta Ta Ta Ta Ta Ta Ta", "substrate_atoms": 48, "positions_from_the_learned_potential_A": [[4.3, 0.24, 7.26], [3.05, 2.12, 7.75], [0.01, 0.03, 9.27], [2.81, 7.94, 9.22], [1.38, 2.06, 9.36], [1.4, 6.0, 9.23], [4.23, 3.98, 11.24], [2.76, 5.95, 11.22], [2.85, 1.96, 11.28], [4.21, 7.91, 11.24], [0.0, 3.98, 13.24], [2.81, 3.98, 13.24], [1.4, 5.98, 13.24], [1.4, 1.98, 13.24], [4.23, 0.0, 15.21], [2.81, 1.99, 15.22], [2.81, 5.96, 15.22], [4.23, 3.98, 15.24], [0.0, 0.0, 17.21], [2.81, 0.0, 17.21], [1.4, 2.0, 17.21], [1.4, 5.95, 17.21], [4.23, 3.98, 19.19], [2.81, 5.96, 19.2], [2.81, 1.99, 19.2], [4.23, 0.0, 19.21], [0.0, 3.98, 21.19], [2.81, 3.98, 21.19], [1.4, 5.98, 21.19], [1.4, 1.98, 21.19], [4.23, 0.0, 23.16], [2.81, 1.99, 23.18], [2.81, 5.96, 23.18], [4.23, 3.98, 23.19], [0.0, 0.0, 25.16], [2.81, 0.0, 25.16], [1.4, 2.0, 25.16], [1.4, 5.95, 25.16], [4.22, 4.12, 26.68], [2.8, 5.97, 27.17], [2.98, 2.11, 27.01], [4.32, 0.01, 27.12], [1.08, 3.89, 26.94], [3.22, 4.01, 29.1], [1.7, 6.35, 29.41], [2.72, 1.51, 29.47], [4.64, 6.68, 29.23], [0.13, 3.46, 29.37], [2.52, 5.19, 40.74], [1.58, 6.51, 38.5], [2.52, 5.18, 36.1], [1.57, 6.54, 33.7], [2.59, 5.19, 31.54], [3.46, 7.84, 40.74], [2.52, 1.21, 38.5], [3.46, 7.83, 36.1], [2.53, 1.18, 33.72], [3.49, 7.84, 31.36], [4.4, 2.54, 40.74], [3.46, 3.86, 38.5], [4.39, 2.53, 36.1], [3.46, 3.83, 33.78], [4.33, 2.52, 31.43], [5.33, 5.19, 40.74], [4.39, 6.51, 38.5], [5.33, 5.18, 36.1], [4.4, 6.51, 33.72], [5.34, 5.19, 31.32], [0.65, 7.84, 40.74], [5.33, 1.21, 38.5], [0.64, 7.83, 36.1], [5.33, 1.21, 33.71], [0.63, 7.85, 31.35], [1.59, 2.54, 40.74], [0.65, 3.86, 38.5], [1.58, 2.53, 36.1], [0.63, 3.89, 33.75], [1.51, 2.59, 31.46]], "relaxed_positions_A": [[4.3, 0.24, 7.26], [3.05, 2.12, 7.75], [0.01, 0.03, 9.27], [2.81, 7.94, 9.22], [1.38, 2.06, 9.36], [1.4, 6.0, 9.23], [4.23, 3.98, 11.24], [2.76, 5.95, 11.22], [2.85, 1.96, 11.28], [4.21, 7.91, 11.24], [0.0, 3.98, 13.24], [2.81, 3.98, 13.24], [1.4, 5.98, 13.24], [1.4, 1.98, 13.24], [4.23, 0.0, 15.21], [2.81, 1.99, 15.22], [2.81, 5.96, 15.22], [4.23, 3.98, 15.24], [0.0, 0.0, 17.21], [2.81, 0.0, 17.21], [1.4, 2.0, 17.21], [1.4, 5.95, 17.21], [4.23, 3.98, 19.19], [2.81, 5.96, 19.2], [2.81, 1.99, 19.2], [4.23, 0.0, 19.21], [0.0, 3.98, 21.19], [2.81, 3.98, 21.19], [1.4, 5.98, 21.19], [1.4, 1.98, 21.19], [4.23, 0.0, 23.16], [2.81, 1.99, 23.18], [2.81, 5.96, 23.18], [4.23, 3.98, 23.19], [0.0, 0.0, 25.16], [2.81, 0.0, 25.16], [1.4, 2.0, 25.16], [1.4, 5.95, 25.16], [4.28, 4.1, 26.61], [2.86, 5.94, 27.18], [3.01, 2.12, 27.04], [4.32, 0.03, 27.12], [1.11, 3.94, 27.06], [3.2, 4.02, 29.11], [1.6, 6.35, 29.4], [2.66, 1.49, 29.48], [4.47, 6.61, 29.28], [0.07, 3.42, 29.4], [2.43, 5.18, 40.78], [1.49, 6.5, 38.53], [2.43, 5.18, 36.14], [1.47, 6.5, 33.77], [2.47, 5.17, 31.54], [3.37, 7.83, 40.78], [2.43, 1.2, 38.53], [3.36, 7.83, 36.14], [2.43, 1.18, 33.8], [3.38, 7.83, 31.41], [4.31, 2.53, 40.78], [3.37, 3.85, 38.53], [4.3, 2.52, 36.14], [3.37, 3.83, 33.84], [4.25, 2.5, 31.46], [5.24, 5.18, 40.78], [4.3, 6.5, 38.53], [5.24, 5.18, 36.14], [4.31, 6.5, 33.77], [5.22, 5.17, 31.39], [0.56, 7.83, 40.78], [5.24, 1.2, 38.53], [0.55, 7.83, 36.14], [5.24, 1.21, 33.78], [0.49, 7.82, 31.39], [1.5, 2.53, 40.78], [0.56, 3.85, 38.53], [1.49, 2.52, 36.14], [0.54, 3.86, 33.82], [1.43, 2.56, 31.48]], "largest_force_eV_per_A": 0.067}, "notes_on_the_results": {"warnings": ["Cu₃NbSe₄'s bare levels, and so the dipole, are those of its partly filled plane, and may be far from a real surface's. So may the line-up, where the crystals hardly bond.", "The joined cell has rearranged, moving an atom of Cu in Cu₃NbSe₄ by 2.6 Å, and another search could end elsewhere.", "Alone, the slab of Cu₃NbSe₄ has rearranged, moving an atom of Cu by 2.9 Å. Its bare levels are that slab's, and the work is measured against it."]}, "run_times": ["structure search with the learned potential PET-MAD and D3 (78 atoms): 162 s on 16 vCPUs (AMD EPYC).", "r²SCAN+rVV10 potentials and edges of a bulk crystal in our DFT code (8 atoms): 6 s on 16 vCPUs (AMD EPYC).", "HSE06 band edges of a bulk crystal in our DFT code (8 atoms): 23 s on 16 vCPUs (AMD EPYC).", "r²SCAN+rVV10 relaxation of a slab in our DFT code, 3 runs (30 to 78 atoms): 57 to 438 s each on 16 vCPUs (AMD EPYC, Intel Xeon).", "r²SCAN+rVV10 single point of a slab in our DFT code, 3 runs (30 to 78 atoms): 37 to 210 s each on 16 vCPUs (Intel Xeon)."]}